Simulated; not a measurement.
{"title": "Diffusion of Re through CsCl-type RuSi, as an interstitial", "series": ["Guests in CsCl-type RuSi, between the sites", "Re in silicides, between the sites"], "method": "Plane-wave PAW DFT in our DFT code, in a neutral periodic cell of the ideal crystal, of fixed size, at 0 K, with no zero-point energy or spin–orbit coupling. The learned potential PET-OMat-S 1.0 proposed starting structures, and gives none of the values. r²SCAN relaxed them with quicker settings: a 2×2×2 k-mesh, a smearing of 0.2 eV, coarser grids, larger cores for a host's late metals, and plane waves that fade out around 390 eV. r²SCAN's energies are single points at those structures, on a 6×6×6 mesh (interpolated from a coarser one) with that cutoff at 450 eV and a search for lower electronic and magnetic states, and are extrapolated from a smearing of 0.1 eV to none. PBEsol, RPBE and optB86b-vdW gave single points on the coarse mesh, with spin only where r²SCAN has moments and with those structures stretched to each one's own lattice, and take r²SCAN's correction for the mesh.", "search": "The potential found 18 forms and tried 88 paths between them. r²SCAN then made 28 relaxations, screened the saddles that could matter by single points, and made 23 climbing-image elastic bands, from bent starts. No saddle's vibrations were calculated. The search lets the guest push out a host atom that stays near, but adds no other defect to the ideal crystal. This is diffusion through the perfect lattice, while in a real film grain boundaries are often much faster.", "definitions": "The migration barrier is the highest saddle of the lowest path found on which the guest can travel without end, over the defect's lowest form. The highest saddle over the guest's own element is the solution energy plus the barrier. The guest comes from hexagonal close-packed Re. A relaxation volume is by how much the defect would swell a free crystal, and directions are on the conventional cell's three axes.", "known_errors": "Interstitials' barriers in compounds haven't been checked against measurements. In tests, a final mesh 1.6 times as dense moved 9 barriers by 0.01 eV on average (0.4% of their size, and 0.03 eV at most), and 21 vacancies' formation energies by 0.03 eV on average (1.4% of their size, and 0.13 eV at most). Cells of twice the size moved 14 barriers by 0.09 eV on average (3.0% of their size, and 0.39 eV at most), and 12 vacancies' formation energies by 0.07 eV on average (2.3% of their size, and 0.29 eV at most). VASP in our DFT code's place moved 7 barriers by 0.01 eV on average (0.3% of their size, and 0.02 eV at most), and 4 vacancies' formation energies by 0.01 eV on average (0.3% of their size, and 0.02 eV at most). The search can miss a lower path or form. Of 53 routes that a test searched again, twice as hard and with other potentials, 4 ended with a saddle or a resting form over 0.1 eV lower, and 2 with one that much higher, by up to 23% of the barrier. ", "host": {"name": "CsCl-type RuSi", "structure": "CsCl type", "space_group": "Pm-3m (221)", "r²SCAN lattice constants, Å": [2.914, 2.914, 2.914], "r²SCAN bulk modulus, GPa": 279, "supercell": "108 sites, at least 12.36 Å from their images", "formation energy, eV per atom": {"r²SCAN": -0.65, "PBEsol": -0.71, "RPBE": -0.6, "optB86b-vdW": -0.59}, "r²SCAN mean Bader charges, e": {"Ru": -0.78, "Si": 0.78}, "r²SCAN chemical potentials, in eV from the pure elements'": {"Si-rich": {"Ru": -1.3, "Si": 0.0}}}, "values": {"migration barrier, eV": {"r²SCAN": 1.41, "PBEsol": 1.31, "RPBE": 1.14, "optB86b-vdW": 1.19}, "solution energy, eV": {"r²SCAN": 7.79, "PBEsol": 7.79, "RPBE": 7.17, "optB86b-vdW": 7.34}, "highest saddle over the guest's own element, eV": {"r²SCAN": 9.2, "PBEsol": 9.1, "RPBE": 8.31, "optB86b-vdW": 8.53}, "directions": "That barrier is for travel in all three dimensions.", "with the guest never resting on a host atom's site": {"lowest such form over the lowest of all, eV": {"r²SCAN": 0.93, "PBEsol": 0.87, "RPBE": 0.76, "optB86b-vdW": 0.78}, "migration barrier from that form, eV": {"r²SCAN": 0.48, "PBEsol": 0.45, "RPBE": 0.39, "optB86b-vdW": 0.41}}, "agreement": "r²SCAN, PBEsol, RPBE and optB86b-vdW put the migration barrier from 1.14 to 1.41 eV, a spread of 19% of r²SCAN's value."}, "rates": {"about": "Each is log₁₀ of a rate in s⁻¹, as ν exp(−E/kT) with that functional's energy. ν is 4.4 THz, the frequency in a sine-shaped well of the limiting hop's r²SCAN height, length and mass. That leaves out the entropy and the number of equivalent hops, which can add two or more decades, and an error of 0.1 eV is 0.75 decades at 400 °C.", "one interstitial's passages over the highest saddle": {"100 °C": {"r²SCAN": -6.4, "PBEsol": -5.1, "RPBE": -2.8, "optB86b-vdW": -3.5}, "400 °C": {"r²SCAN": 2.1, "PBEsol": 2.8, "RPBE": 4.1, "optB86b-vdW": 3.7}, "800 °C": {"r²SCAN": 6.0, "PBEsol": 6.5, "RPBE": 7.3, "optB86b-vdW": 7.0}}}, "the lowest form, in r²SCAN": {"form": "The guest is on a site of Ru, 0.05 Å from its centre. Empty or shared site: Ru (4.1 Å from the guest). An atom of Ru (3.0 Å from the guest) lies off the sites, 2.17 Å from an atom of Si. An atom of Ru (5.2 Å from the guest) lies off the sites, 2.17 Å from an atom of Si.", "guest's nearest atoms' distances, Å": {"Si": [2.54, 2.54, 2.55, 2.55, 2.55, 2.55, 2.56, 2.56], "Ru": [2.96, 2.96, 2.96, 3.0, 3.0, 3.0, 3.0]}, "guest's Bader charge, e": -0.6, "guest's Bader volume, Å³": 16.2, "guest's moment, μB": 0.0, "relaxation volume, Å³": 28.2, "atoms around the guest (x y z from it, Å)": "Si -1.49 1.49 1.43; Si -1.49 1.49 -1.43; Si 1.43 1.53 1.46; Si 1.43 1.53 -1.46; Si -1.53 -1.43 1.46; Si -1.53 -1.43 -1.46; Si 1.27 -1.27 -1.83; Si 1.27 -1.27 1.83; Ru -2.96 0.06 0.00; Ru -0.06 2.96 0.00; Ru 2.09 -2.09 0.00; Ru -0.10 0.10 3.00; Ru -0.10 0.10 -3.00; Ru -0.27 -2.99 0.00; Ru 2.99 0.27 0.00"}, "the highest saddle, in r²SCAN": {"on a hop in which": "the guest moves 0.67 Å and an atom of Si moves 0.61 Å", "guest's nearest atoms' distances, Å": {"Si": [2.19, 2.29, 2.53, 2.78, 2.85], "Ru": [2.26, 2.35, 2.65]}, "guest's Bader charge, e": -0.92, "guest's Bader volume, Å³": 16.2, "guest's moment, μB": 0.0, "relaxation volume, Å³": 31.5}, "path": {"about": "Energies here are r²SCAN's with the quicker settings, over form A, which is the lowest with the final ones. These hops can be repeated without end, and each round advances the guest by 2.06 Å along [1 1 0] on average.", "forms": {"A": {"energy, eV": 0.0, "form": "The guest is on a site of Ru, 0.05 Å from its centre. Empty or shared site: Ru (4.1 Å from the guest). An atom of Ru (3.0 Å from the guest) lies off the sites, 2.17 Å from an atom of Si. An atom of Ru (5.2 Å from the guest) lies off the sites, 2.17 Å from an atom of Si."}, "B": {"energy, eV": 0.75, "form": "The guest is on a site of Ru, 0.09 Å from its centre. Empty or shared site: Si (2.5 Å from the guest). An atom of Si (2.6 Å from the guest) lies off the sites, 2.12 Å from an atom of Ru. An atom of Ru (2.8 Å from the guest) lies off the sites, 2.12 Å from an atom of Si."}, "C": {"energy, eV": 0.33, "form": "The guest is on a site of Ru, 0.22 Å from its centre. Empty or shared site: Ru (3.1 Å from the guest). An atom of Ru (2.5 Å from the guest) lies off the sites, 2.17 Å from an atom of Si. An atom of Ru (3.9 Å from the guest) lies off the sites, 2.17 Å from an atom of Si."}, "D": {"energy, eV": 0.92, "form": "The guest lies off the sites, 0.98 Å from the nearest. Empty or shared site: Ru (1.0 Å from the guest). An atom of Ru (2.2 Å from the guest) lies off the sites, 2.14 Å from an atom of Si."}, "E": {"energy, eV": 1.16, "form": "The guest lies off the sites, 1.25 Å from the nearest. Empty or shared sites: Si (1.2 Å from the guest), Ru (1.4 Å from the guest). An atom of Si (2.2 Å from the guest) lies off the sites, 2.18 Å from an atom of Ru. An atom of Ru (2.3 Å from the guest) lies off the sites, 2.23 Å from an atom of Si."}}, "hops": [{"from": "A", "to": "B", "in which": "an atom of Ru moves 0.93 Å", "top, eV": 0.79}, {"from": "B", "to": "C", "in which": "an atom of Ru moves 0.98 Å", "top, eV": 0.97}, {"from": "C", "to": "D", "in which": "an atom of Ru moves 1.76 Å", "top, eV": 1.28}, {"from": "D", "to": "E", "in which": "the guest moves 0.67 Å and an atom of Si moves 0.61 Å", "top, eV": 1.25}, {"from": "E", "to": "E", "in which": "the guest moves 1.88 Å, an atom of Si moves 1.07 Å and an atom of Si moves 1.07 Å", "top, eV": 1.29}, {"from": "E", "to": "D", "in which": "the guest moves 0.67 Å and an atom of Si moves 0.61 Å", "top, eV": 1.25}, {"from": "D", "to": "C", "in which": "an atom of Ru moves 1.76 Å", "top, eV": 1.28}, {"from": "C", "to": "B", "in which": "an atom of Ru moves 0.98 Å", "top, eV": 0.97}, {"from": "B", "to": "A", "in which": "an atom of Ru moves 0.93 Å", "top, eV": 0.79}]}, "run_times": ["r²SCAN relaxation of the perfect supercell, in our DFT code (108 atoms): 90 s on 16 vCPUs (Intel Xeon).", "r²SCAN single points at the full cutoff, on the fine mesh with a search for lower electronic states, and on the coarse mesh, in our DFT code, 7 runs (108 to 109 atoms): 38 to 53 s each on one H100.", "single points in PBEsol, RPBE, optB86b-vdW, in our DFT code, 2 runs (108 to 109 atoms): 11 to 28 s each on one H100.", "relaxations of a reference crystal or molecule in each functional, in our DFT code, 8 runs (2 to 8 atoms): 6 to 14 s each on 8 vCPUs (AMD EPYC).", "a search for forms and paths with the learned potential PET-OMat-S 1.0, which only proposes structures (109 atoms): 758 s on 8 vCPUs (Intel Xeon).", "a stretch of the search for the lowest path, which is many r²SCAN relaxations and elastic bands, in our DFT code (109 atoms): 502 s on one H100."]}